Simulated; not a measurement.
{"property": "wetting of a surface by a metal: the energies of its first pseudomorphic layers", "metal": "Nb", "substrate": "Ag(110)", "series": ["Whole layers on Ag(110), by the metal", "Whole layers of Nb, by the substrate"], "slab": "The slab was cut from the bulk crystal, and its lowest 3 atoms are held. Its cell has 11 atoms.", "method": "Plane-wave PAW DFT, with a dipole correction, a 17×12 k-mesh shifted off Γ and 0.15 eV of Gaussian smearing, from which the energies are extrapolated to none. r²SCAN+rVV10 (cutoff 450 eV) chose the structures. PBEsol (420 eV), rev-vdW-DF2 (420 eV) and RPBE (420 eV) relaxed those again wherever they give a value, with no wider search. Each of these has its own lattice constant. In the DFT code each final energy had a search for lower electronic states with collinear spins, which doesn't try every magnetic order. There is no spin–orbit, zero-point or thermal term, and no vibrations were calculated. The free atom is in each method's lowest state, which needn't be the real atom's.", "search": "Each layer has one atom in the face's smallest cell. It was relaxed from each deep hollow of the best stack so far. The stacks of two and three were also built whole on the clean slab, with each layer in either of its two deepest places, and relaxed. Each method then relaxed the best again from a shifted start with no symmetry, while the other places may be saddles. The buried layer began as the first, with its atom and the substrate's top one swapped. The face's smallest cell allows nothing with a longer period, such as a slightly denser or looser layer, a dislocation, a ripple, or an alloy or antiferromagnetic order within a layer, any of which could lie lower. The clean face is unreconstructed too, which favours wetting where the real one reconstructs.", "definitions": "A layer's energy is the best stack's with it less the best without it, for each atom, over the unstrained bulk metal. If the first is negative, a whole layer is lower than large islands on this bare surface, so the metal wets it in equilibrium. If it's positive, this pseudomorphic layer alone doesn't wet.", "known_errors": "This method missed our own mark against measurements. In r²SCAN+rVV10 the first layer's sign gave the observed growth in 29 of 35 pairs, and wrongly said 'wets' in 1 and 'does not wet' in 5, while guessing that metals alone are wetted gets 29. Most of the latter misses are cobalt's. Real growth needn't be in equilibrium, and no nitride or carbide was among those pairs. On twelve of their own faces, metals' layers, which should be zero, were within 0.04 eV of it (about 1% of their cohesive energies). The smallest cell can hold a layer that isn't stable. ", "doubts": ["Some of these results are doubtful; see the notes after them."], "layers'_energies_over_the_bulk_metal_eV": {"layer 1": {"r²SCAN+rVV10": 2.05, "PBEsol": 1.97, "rev-vdW-DF2": 2.03, "RPBE": 2.22}, "layer 2": {"r²SCAN+rVV10": -0.23, "PBEsol": -0.2, "rev-vdW-DF2": -0.2, "RPBE": -0.21}, "layer 3": {"r²SCAN+rVV10": 0.05, "PBEsol": 0.03, "rev-vdW-DF2": -0.01, "RPBE": -0.11}}, "agreement_on_the_sign": {"layer 1": "all 4 methods agree", "layer 2": "all 4 methods agree", "layer 3": "the methods disagree"}, "first_layer's_change_of_the_surface_energy_J_per_m2": {"r²SCAN+rVV10": 2.79, "PBEsol": 2.71, "rev-vdW-DF2": 2.73, "RPBE": 2.84}, "first_layer's_binding_against_free_atoms_eV": {"r²SCAN+rVV10": 4.71, "PBEsol": 5.74, "rev-vdW-DF2": 5.31, "RPBE": 4.16}, "first_layer_buried_under_the_substrate's_top_layer_over_lying_on_it_eV": {"r²SCAN+rVV10": -0.73, "PBEsol": -0.84, "rev-vdW-DF2": -0.84, "RPBE": -0.86}, "free_atom's_unpaired_electrons": {"r²SCAN+rVV10": 5.0, "PBEsol": 5.0, "rev-vdW-DF2": 5.0, "RPBE": 5.0}, "bulk_metal_cohesive_energy_eV": {"r²SCAN+rVV10": 6.76, "PBEsol": 7.7, "rev-vdW-DF2": 7.34, "RPBE": 6.39}, "in_r²SCAN+rVV10": {"surface_cell_ang": [[2.883, 0.0], [0.0, 4.077]], "bulk_metal": "bcc, with a = 3.294 Å", "principal_strains_of_the_layers_percent": {"against fcc (110) at the same volume per atom": [-1.8, -1.8]}, "clean_slab": {"work_function_eV": 4.12}, "with 1 layer": {"neighbours_beneath_from_the_first_layer_up": ["4 Ag at 2.84 Å and 1 Ag at 2.86 Å, and straight above Ag at a depth of 2.86 Å"], "bader_charges_from_the_first_layer_up_e": [0.64], "Hirshfeld_moments_from_the_first_layer_up_muB": [1.19], "top_layer's_d_band_centre_within_-10_to_8_eV_of_the_Fermi_level_eV": 0.28, "work_function_eV": 4.2, "atoms_ang": ["Ag 0.000 0.000 2.000", "Ag 1.441 2.038 3.441", "Ag 0.000 0.000 4.883", "Ag 1.441 2.038 6.328", "Ag 0.000 0.000 7.776", "Ag 1.441 2.038 9.217", "Ag 0.000 0.000 10.668", "Ag 1.441 2.038 12.109", "Ag 0.000 0.000 13.558", "Ag 1.441 2.038 14.999", "Ag 0.000 0.000 16.511", "Nb 1.441 2.038 17.861"]}, "with 2 layers": {"neighbours_beneath_from_the_first_layer_up": ["4 Ag at 2.95 Å and 1 Ag at 3.00 Å, and straight above Ag at a depth of 3.00 Å", "4 Nb at 2.87 Å and 1 Ag at 2.99 Å, and straight above Ag at a depth of 2.99 Å"], "bader_charges_from_the_first_layer_up_e": [0.43, 0.04], "Hirshfeld_moments_from_the_first_layer_up_muB": [0.12, -0.4], "top_layer's_d_band_centre_within_-10_to_8_eV_of_the_Fermi_level_eV": 0.67, "work_function_eV": 3.78, "atoms_ang": ["Ag 0.000 0.000 2.000", "Ag 1.441 2.038 3.441", "Ag 0.000 0.000 4.883", "Ag 1.441 2.038 6.329", "Ag -0.001 0.000 7.777", "Ag 1.439 2.038 9.217", "Ag -0.003 0.000 10.668", "Ag 1.438 2.038 12.107", "Ag -0.003 0.000 13.555", "Ag 1.438 2.038 15.006", "Ag -0.003 0.000 16.434", "Nb 1.438 2.038 18.004", "Nb 2.879 4.077 19.420"]}, "with 3 layers": {"neighbours_beneath_from_the_first_layer_up": ["2 Ag at 2.91 Å, 2 Ag at 2.98 Å and 1 Ag at 2.99 Å, and straight above Ag at a depth of 2.99 Å", "2 Nb at 2.66 Å and 1 Ag at 3.03 Å", "2 Nb at 2.64 Å, 1 Nb at 2.93 Å and 2 Nb at 3.08 Å"], "bader_charges_from_the_first_layer_up_e": [0.51, 0.0, -0.02], "Hirshfeld_moments_from_the_first_layer_up_muB": [0.06, 0.02, -0.37], "top_layer's_d_band_centre_within_-10_to_8_eV_of_the_Fermi_level_eV": 0.73, "work_function_eV": 3.65, "atoms_ang": ["Ag 0.000 0.000 2.000", "Ag 1.441 2.038 3.441", "Ag 0.000 0.000 4.883", "Ag 1.442 2.038 6.328", "Ag 0.000 0.000 7.776", "Ag 1.441 2.038 9.216", "Ag 0.000 0.000 10.665", "Ag 1.441 2.038 12.104", "Ag -0.001 0.000 13.548", "Ag 1.444 2.038 15.000", "Ag 0.020 0.000 16.435", "Nb 1.533 2.038 17.988", "Nb 3.468 4.077 19.415", "Nb 5.351 6.116 20.760"]}, "with the buried layer": {"top_atoms_ang": ["Ag 0.000 0.000 13.570", "Ag 1.441 2.038 15.009", "Nb 0.000 0.000 16.521", "Ag 1.441 2.038 17.996"]}}, "notes_on_the_results": {"doubts": ["The program questioned the state or energy of the free atom in PBEsol (fractionally_occupied_shell) and the free atom in rev-vdW-DF2 (fractionally_occupied_shell)."]}, "run_times": ["r²SCAN+rVV10 relaxation of a bulk metal in the DFT code, 2 runs (1 atoms): 8 to 10 s each on 8 vCPUs (AMD EPYC).", "r²SCAN+rVV10 relaxation of a clean slab (11 atoms): 136 s on 16 vCPUs (AMD EPYC).", "r²SCAN+rVV10 relaxation of whole layers, with the search for lower states, in the DFT code, 17 runs (12 to 14 atoms): 468 to 2,214 s each on 8 vCPUs (AMD EPYC, AMD EPYC 9755, Intel Xeon).", "r²SCAN+rVV10 relaxation of whole layers from a shifted start, with no symmetry, in the DFT code, 4 runs (12 to 14 atoms): 302 to 814 s each on 8 vCPUs (AMD EPYC).", "PBEsol relaxation of a bulk metal in the DFT code, 2 runs (1 atoms): 8 s each on 8 vCPUs (AMD EPYC).", "PBEsol relaxation of a clean slab (11 atoms): 12 s on 16 vCPUs (AMD EPYC).", "PBEsol relaxation of whole layers, with the search for lower states, in the DFT code, 4 runs (12 to 14 atoms): 173 to 285 s each on 8 vCPUs (AMD EPYC).", "PBEsol relaxation of whole layers from a shifted start, with no symmetry, in the DFT code, 4 runs (12 to 14 atoms): 68 to 351 s each on 8 vCPUs (AMD EPYC).", "rev-vdW-DF2 relaxation of a bulk metal in the DFT code, 2 runs (1 atoms): 6 to 9 s each on 8 vCPUs (AMD EPYC).", "rev-vdW-DF2 relaxation of a clean slab (11 atoms): 14 s on 16 vCPUs (AMD EPYC).", "rev-vdW-DF2 relaxation of whole layers, with the search for lower states, in the DFT code, 4 runs (12 to 14 atoms): 127 to 369 s each on 8 vCPUs (AMD EPYC).", "rev-vdW-DF2 relaxation of whole layers from a shifted start, with no symmetry, in the DFT code, 4 runs (12 to 14 atoms): 77 to 133 s each on 8 vCPUs (AMD EPYC).", "RPBE relaxation of a bulk metal in the DFT code, 2 runs (1 atoms): 8 s each on 8 vCPUs (AMD EPYC).", "RPBE relaxation of a clean slab (11 atoms): 14 s on 16 vCPUs (AMD EPYC).", "RPBE relaxation of whole layers, with the search for lower states, in the DFT code, 4 runs (12 to 14 atoms): 167 to 296 s each on 8 vCPUs (AMD EPYC).", "RPBE relaxation of whole layers from a shifted start, with no symmetry, in the DFT code, 4 runs (12 to 14 atoms): 82 to 191 s each on 8 vCPUs (AMD EPYC).", "r²SCAN+rVV10 single point of a clean slab, with the search for lower states, in the DFT code (11 atoms): 84 s on 16 vCPUs (AMD EPYC).", "r²SCAN+rVV10 states of a free atom in the DFT code (1 atoms): 89 s on 8 vCPUs (AMD EPYC).", "PBEsol single point of a clean slab, with the search for lower states, in the DFT code (11 atoms): 49 s on 16 vCPUs (AMD EPYC).", "PBEsol states of a free atom in the DFT code (1 atoms): 28 s on 8 vCPUs (AMD EPYC).", "rev-vdW-DF2 single point of a clean slab, with the search for lower states, in the DFT code (11 atoms): 51 s on 16 vCPUs (AMD EPYC).", "rev-vdW-DF2 states of a free atom in the DFT code (1 atoms): 267 s on 8 vCPUs (AMD EPYC).", "RPBE single point of a clean slab, with the search for lower states, in the DFT code (11 atoms): 44 s on 16 vCPUs (AMD EPYC).", "RPBE states of a free atom in the DFT code (1 atoms): 17 s on 8 vCPUs (AMD EPYC)."]}